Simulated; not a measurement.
{"formula": "Ba2Cu2AlF12", "space_group": "P-1", "property": "altermagnetism and spin splitting", "method": {"name": "r²SCAN", "program": "dft", "known_error": "Its classing of a given order agreed with a second analysis for all 137 antiferromagnets in our tests, so it is as sure as the calculated order and structure."}, "notes": ["These values belong to the calculated collinear order, which may well not be the real one, and another order would have others.", "The remaining notes are on the crystal's structure and ground state.", "r²SCAN can choose the wrong magnetic order, or give one to a crystal that really has none."], "caution": "The crystal's structure or ground state is in some doubt; see the notes after the results.", "values": {"is_altermagnet": false, "largest_spin_moment_within_a_sphere_μB": 1.02}, "structure": {"cell": {"a": 5.196, "b": 6.824, "c": 7.37, "alpha": 64.43, "beta": 70.61, "gamma": 73.6}, "sites": [["Ba", "2i", 0.2027, 0.2957, 0.2628], ["Cu", "2i", 0.4482, 0.7264, 0.3274], ["Al", "1a", 0, 0, 0], ["F", "2i", 0.0454, 0.7296, 0.0056], ["F", "2i", 0.1007, 0.8937, 0.2454], ["F", "2i", 0.2544, 0.4689, 0.5372], ["F", "2i", 0.323, 0.8526, 0.528], ["F", "2i", 0.3597, 1.0179, 0.8553], ["F", "2i", 0.4569, 0.4111, 0.8596]], "relaxed_in": "r²SCAN", "starting_structure": "a guess, made by putting other elements into another crystal's structure, and relaxing or resizing it with learned potentials"}, "ground_state": {"method": "r²SCAN", "program": "dft", "energy_above_hull_meV_per_atom": 0, "magnetic_order": "antiferromagnetic", "kind_of_order_is_decided_in_this_method": false}, "notes_on_the_results": {"notes": ["In the calculated order, spins are parallel out to 5.20 Å, and opposed in all of the Cu–Cu pairs at 5.56 Å and in none at 5.58 Å. The real crystal's pattern can be another.", "It isn't an altermagnet, since a translation takes one spin's atoms to the other's, which makes the two spins' bands the same at every k-point. None of the orders that were searched is one.", "The remaining notes are on the crystal's structure and ground state.", "The magnetic order is undecided, since the lowest states are too close to rank with confidence.", "Without a U, the gap in r²SCAN of a compound with moments on an open d shell can be several times too narrow."]}}